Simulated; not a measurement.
{"formula": "Cs2SiB4S9", "space_group": "C2", "property": "orbital make-up of the electronic states", "method": {"name": "r²SCAN+rVV10, with Löwdin's projections of the states", "program": "our DFT code", "known_error": "In our tests on 61 crystals, our DFT code and VASP agreed within 0.05 eV on a centre and 1 point on a share nine times in ten, but another choice of orbitals often changes a share by 10 to 60% of itself, and typically moves a centre by 0.1 eV, or by 0.3 for an early metal's d and 0.7 for a metal's p."}, "notes": ["Our DFT code projects the states on free atoms' orbitals, made orthogonal by Löwdin's method, and our own script averages over energy, so counts and shares are approximate.", "A shell's centre is the mean energy of the middle 80% of its filled states, over all its element's atoms, and its marks are the means around their 10% and 90% points. Its count includes its share of the bonds, so a formally empty shell has one too.", "Energies are from the valence-band top, and states are counted down to −17 eV. A shell may have gaps between its marks, so its centre is a mean and needn't be a level. Weight in a distant band can pull a mark far out, and the centre too.", "The shares of the highest filled and the lowest empty state are means over any states that are degenerate with them. Those within 0.3 eV can differ, since a flatter band nearby can outweigh that state.", "The rest of the states lies in shells that aren't named, such as most elements' outer s, or in no orbital, as between the atoms. Most metals' empty p shells aren't projected on, so their neighbours' counts and shares take in part of that weight.", "The empty d shell of Cs isn't projected on, so the other atoms' shares take in part of that weight.", "These states are calculated without spin–orbit coupling, which would split Cs 5p.", "The remaining notes are on the crystal's structure and ground state.", "The gap in r²SCAN+rVV10 is typically 20 to 30% too narrow, by our tests."], "structure": {"cell": {"a": 10.95, "b": 12.652, "c": 8.09, "beta": 135.71}, "sites": [["Cs", "2a", 0, 0, 0], ["Cs", "2b", 0, 0.2618, 0.5], ["Si", "2a", 0, 0.4936, 0], ["B", "4c", 0.0674, 0.6492, 0.3944], ["B", "4c", 0.2298, 0.7922, 0.8211], ["S", "2b", 0, 0.5568, 0.5], ["S", "4c", 0.1216, 0.7275, 0.8868], ["S", "4c", 0.162, 0.4088, 0.9873], ["S", "4c", 0.185, 0.5733, 0.3318], ["S", "4c", 0.247, 0.7542, 0.6257]], "relaxed_in": "r²SCAN+rVV10", "starting_structure": "a guess, made by putting other elements into another crystal's structure, and relaxing or resizing it with learned potentials"}, "values": {"filled_shells": {"Cs 5p": {"electrons_per_atom": 6.0, "centre_eV": -7.84, "lower_mark_eV": -8.0, "upper_mark_eV": -7.4}, "Si 3p": {"electrons_per_atom": 2.2, "centre_eV": null, "lower_mark_eV": null, "upper_mark_eV": -2.5}, "B 2p": {"electrons_per_atom": 2.3, "centre_eV": null, "lower_mark_eV": null, "upper_mark_eV": -2.1}, "S 3p": {"electrons_per_atom": 4.5, "centre_eV": -2.75, "lower_mark_eV": -6.6, "upper_mark_eV": -0.6}}, "shares_within_0.3_eV_of_the_valence_band_top_percent": {"S 3p": 95, "B 2p": 1, "the rest": 3}, "shares_within_0.3_eV_of_the_conduction_band_bottom_percent": {"B 2p": 53, "S 3p": 21, "Si 3p": 6, "the rest": 20}, "shares_of_the_highest_filled_state_percent": {"S 3p": 97, "B 2p": 1, "the rest": 2}, "shares_of_the_lowest_empty_state_percent": {"B 2p": 52, "S 3p": 21, "Si 3p": 5, "the rest": 22}}, "ground_state": {"method": "r²SCAN+rVV10", "program": "our DFT code", "energy_above_hull_meV_per_atom": 0, "magnetic_order": "none"}, "notes_on_the_results": {"notes": ["Part of Si 3p lies far down, among the s bands, which pull its lower mark down to −13.6 eV, and can pull its centre too, which comes out at −6.73 eV, so neither is given as a value.", "Part of B 2p lies far down, among the s bands, which pull its lower mark down to −13.2 eV, and can pull its centre too, which comes out at −6.34 eV, so neither is given as a value.", "The highest energy at which Cs 5p holds most of the states is −7.56 eV, with no empty range between that and the next filled states."]}, "run_times": {"this_property": ["Our DFT code, r²SCAN+rVV10 single point with density of states (16 atoms, 4×4×4 k-mesh, 9×9×9 k-mesh for the density of states): 1.9 min on 16 vCPUs (Intel Xeon)."]}}